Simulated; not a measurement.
{"formula": "Ag2Pd(SO4)2", "space_group": "P-1", "property": "orbital make-up of the electronic states", "method": {"name": "r²SCAN, with Löwdin's projections of the states", "program": "our DFT code", "known_error": "In our tests on 61 crystals, our DFT code and VASP agreed within 0.05 eV on a centre and 1 point on a share nine times in ten, but another choice of orbitals often changes a share by 10 to 60% of itself, and typically moves a centre by 0.1 eV, or by 0.3 for an early metal's d and 0.7 for a metal's p."}, "notes": ["Our DFT code projects the states on free atoms' orbitals, made orthogonal by Löwdin's method, and our own script averages over energy, so counts and shares are approximate.", "A shell's centre is the mean energy of the middle 80% of its filled states, over all its element's atoms, and its marks are the means around their 10% and 90% points. Its count includes its share of the bonds, so a formally empty shell has one too.", "What a shell has below the lowest energy that is counted, as in the 2s bands of N, O and F, is left out, so its count can be short.", "Energies are from the valence-band top, and states are counted down to −12 eV. A shell may have gaps between its marks, so its centre is a mean and needn't be a level. Weight in a distant band can pull a mark far out, and the centre too.", "The shares of the highest filled and the lowest empty state are means over any states that are degenerate with them. Those within 0.3 eV can differ, since a flatter band nearby can outweigh that state.", "The rest of the states lies in shells that aren't named, such as most elements' outer s, or in no orbital, as between the atoms. Most metals' empty p shells aren't projected on, so their neighbours' counts and shares take in part of that weight.", "The remaining notes are on the crystal's structure and ground state.", "r²SCAN puts Cu's and Ag's filled d levels too high, so such a compound's gap is typically 0.8 to 1.5 eV too narrow, and can close."], "values": {"filled_shells": {"Ag 4d": {"electrons_per_atom": 9.9, "centre_eV": -1.1, "lower_mark_eV": -2.6, "upper_mark_eV": -0.4}, "Pd 4d": {"electrons_per_atom": 8.6, "centre_eV": -1.57, "lower_mark_eV": -5.6, "upper_mark_eV": -0.4}, "S 3p": {"electrons_per_atom": 1.2, "centre_eV": -7.45, "lower_mark_eV": -8.4, "upper_mark_eV": -4.0}, "O 2p": {"electrons_per_atom": 4.9, "centre_eV": -4.42, "lower_mark_eV": -8.3, "upper_mark_eV": -1.4}}, "shares_within_0.3_eV_of_the_valence_band_top_percent": {"Ag 4d": 46, "O 2p": 29, "Pd 4d": 21, "the rest": 3}, "shares_within_0.3_eV_of_the_conduction_band_bottom_percent": {"Pd 4d": 55, "O 2p": 33, "Ag 4d": 2, "S 3p": 2, "the rest": 9}, "shares_of_the_highest_filled_state_percent": {"Ag 4d": 39, "O 2p": 33, "Pd 4d": 24, "the rest": 3}, "shares_of_the_lowest_empty_state_percent": {"Pd 4d": 56, "O 2p": 31, "S 3p": 2, "Ag 4d": 1, "the rest": 11}}, "structure": {"cell": {"a": 4.804, "b": 6.23, "c": 6.906, "alpha": 75.17, "beta": 83.06, "gamma": 67.78}, "sites": [["Ag", "2i", 0.3355, 0.2907, 0.2975], ["Pd", "1a", 0, 0, 0], ["S", "2i", 0.3825, 0.3004, 0.7842], ["O", "2i", 0.2175, 0.549, 0.6911], ["O", "2i", 0.2296, 0.2196, 0.9794], ["O", "2i", 0.32, 0.7069, 0.1554], ["O", "2i", 0.4257, 0.1389, 0.653]], "relaxed_in": "r²SCAN", "starting_structure": "a guess, made by putting other elements into another crystal's structure, and relaxing or resizing it with learned potentials"}, "ground_state": {"method": "r²SCAN", "program": "our DFT code", "energy_above_hull_meV_per_atom": 0, "magnetic_order": "none"}, "run_times": {"this_property": ["Our DFT code, r²SCAN single point with density of states (13 atoms, 120 k-points, 1,170-point k-mesh for the density of states): 31 s on 16 vCPUs (AMD EPYC)."]}}